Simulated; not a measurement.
{"material": "Pnma YF₃(010) on P-4m2 InGaSb₂(100) [zincblende (110)]", "family": "junctions of semiconductors and insulators", "design": {"substrate": "InGaSb2", "film": "YF3", "fit": 1}, "method": "One abrupt interface between two stoichiometric slabs in vacuum, at 0 K, with the film strained to the substrate. Indices are on the axes of each space group's standard setting. Each crystal was relaxed beforehand in r²SCAN+rVV10 in VASP. The learned potential PET-MAD ranked its faces and endings, and with D3 chose the arrangement, and but for magnetic metals and some other magnets set the film's thinning and inner displacements and each slab's far face, which DFT holds as they are. r²SCAN+rVV10 in our DFT code (PAW, 480 eV, dipole correction) relaxed up to 6 Å on each side of the interface, and the same atoms of each slab alone, for up to three pairs of endings. The values are those of the pair with the highest work of separation less the cost of its two cuts, which is the potential's less what the bare slabs gain in DFT. Band edges are those of the unstrained bulk crystals in HSE06, plus any spin–orbit shift from r²SCAN in VASP, lined up by the atoms' potentials in each slab's middle, and followed to the interface along any field there.", "check_against_measurements": {"summary": "The valence offsets were compared with published measurements on 103 pairs, whatever face was measured, and the conduction offsets on 40, many of them derived from measured gaps. They were 0.91 and 0.93 eV off (root mean square). Half of the valence offsets were within 0.38 eV, but 19 missed by over 1 eV, and the worst by 3.9 eV. Sorted afterwards, those with a face that is said to be made neutral by a partly filled plane, or with a warning of a field, did no better than predicting no change, and those with a gap of over 6 eV were about 1.2 eV off. The work and the dipole are unchecked. About a fifth of the library was added after this comparison: most of its magnets, ordered alloys and semimetals, every crystal of over 24 atoms, and those with Pr, Nd or a noble gas.", "properties": {"valence offset": {"bar": "missed, with a mean error in a change of 0.92 eV, against a bar of 0.35 and 1.76 for predicting no change", "least_change_taken_as_resolved": "0.95 eV"}, "conduction offset": {"bar": "missed, with a mean error in a change of 0.70 eV, against a bar of 0.35 and 1.42 for predicting no change", "least_change_taken_as_resolved": "0.95 eV"}}}, "warnings": ["Under this face, InGaSb₂'s ordered cell has planes with unlike shares of In and Ga, where a random alloy's are alike. So its bare levels and the values belong to this ordering and ending, and needn't be the alloy's.", "InGaSb₂ is a small ordered cell, which stands for a crystal whose mixed atoms are usually disordered. Its gap and band edges may differ from a random one's by a few tenths of an eV.", "Nothing tests how far the two crystals would react in time, or whether this interface could be grown. Other faces, endings or oxygen contents can give very different values."], "caution": "Some of these results are doubtful; see the notes after them.", "substrate": {"formula": "InGaSb2", "space_group": "P-4m2", "lattice_lengths_A": [4.445, 4.445, 6.388], "face": "(100)", "cells_in_the_ending": 1, "outer_planes_before_relaxing": "InSb, GaSb at 2.2 Å", "on_the_relaxed_bare_face": "each element's outermost atom lies at a depth of 0.0 Å for Sb, 0.7 Å for In and 2.4 Å for Ga", "hse06_gap_eV": 0.11, "r2scan_rvv10_gap_without_spin_orbit_coupling_eV": 0.06, "spin_orbit_coupling_included": true, "bare_ionisation_energy_eV": 4.44, "bare_electron_affinity_eV": 4.33}, "film": {"formula": "YF3", "space_group": "Pnma", "lattice_lengths_A": [6.37, 6.835, 4.34], "face": "(010)", "cells_in_the_ending": 1, "outer_planes_before_relaxing": "F₂, Y₂F₂ at 1.3 Å, F₂ at 2.6 Å", "on_the_relaxed_bare_face": "each element's outermost atom lies at a depth of 0.0 Å for F and 1.2 Å for Y", "note": "The lattice lengths are the unstrained crystal's, and the bare levels the strained film's.", "hse06_gap_eV": 10.31, "r2scan_rvv10_gap_without_spin_orbit_coupling_eV": 8.72, "spin_orbit_coupling_included": true, "bare_ionisation_energy_eV": 10.78, "bare_electron_affinity_eV": 0.47}, "fit": "1 cell of YF₃(010) on 1 of InGaSb₂(100), with [001] along [010], in 28.4 Å² and 68 atoms; the film is strained by +2.4% and +0.3% in the plane and −0.6% along its normal", "values": {"valence_offset_eV": -6.45, "conduction_offset_eV": 3.75, "work_of_separation_J_per_m2": 0.35, "shortest_distance_across_A": 2.53, "interface_dipole_eV": -0.12, "alignment": "straddling (type I), with the lower conduction edge in InGaSb₂ and the higher valence edge in InGaSb₂"}, "standard_errors": {}, "definitions": {"valence_offset_eV": "The film's valence edge less the substrate's.", "conduction_offset_eV": "The film's conduction edge less the substrate's.", "work_of_separation_J_per_m2": "The energy to part the interface into two relaxed slabs, with the film still strained.", "shortest_distance_across_A": "The shortest distance between an atom of the substrate and one of the film.", "interface_dipole_eV": "How far joining raises the film's levels against the substrate's, from where a common vacuum level puts them."}, "search": ["the learned potential PET-MAD, with D3's dispersion, relaxed 32 placings of 2 pairs of endings, and has a work of separation of 0.34 J/m² for this one", "InGaSb₂ ends, before relaxing and in one cell of its face, in InSb, GaSb at 2.2 Å", "YF₃ ends, before relaxing and in one cell of its face, in F₂, Y₂F₂ at 1.3 Å, F₂ at 2.6 Å", "InGaSb₂'s indices are on its ordered cell's axes, and its (100) is the (110) face of its parent zincblende"], "other_endings": ["in the same DFT with InGaSb₂ ending in GaSb, InSb at 2.2 Å, which ranks 0.05 J/m² behind: valence offset −6.02 eV, conduction offset +4.18 eV, dipole +0.17 eV and work of separation 0.30 J/m², with a bare ionisation energy of 4.59 eV for InGaSb₂ and F–Ga nearest across (its joined cell's furthest atom, of Ga, moved 0.59 Å)"], "bonding": "shortest distance across 2.53 Å (F–In, the film's atom first); contacts within 1.17 times their covalent radii and 0.7 Å of both atoms' shortest: Y–Sb 3.5 per nm² at 3.44 Å", "structure": {"cell_A": [[4.445, 0.0, 0.0], [0.0, 6.388, 0.0], [0.0, 0.0, 56.0]], "symbols": "Ga Sb In Sb Ga Sb In Sb Ga Sb In Sb Ga Sb In Sb Ga Sb In Sb F F Y Y F F F F F F Y Y F F F F F F Y Y F F F F F F Y Y F F F F F F Y Y F F F F F F Y Y F F F F", "substrate_atoms": 20, "positions_from_the_learned_potential_A": [[2.22, 2.76, 7.88], [4.44, 1.56, 7.01], [0.0, 0.08, 9.45], [2.22, 4.74, 9.61], [2.22, 3.19, 11.78], [0.0, 1.71, 11.78], [0.0, 0.0, 14.0], [2.22, 4.68, 14.0], [2.22, 3.19, 16.22], [0.0, 1.71, 16.22], [0.0, 0.0, 18.44], [2.22, 4.68, 18.44], [2.22, 3.19, 20.66], [0.0, 1.71, 20.66], [0.0, 0.01, 22.91], [2.22, 4.68, 22.86], [2.2, 3.25, 25.12], [4.43, 1.76, 25.11], [0.05, 6.06, 26.95], [2.26, 4.51, 27.41], [1.95, 4.52, 48.99], [2.86, 1.32, 48.98], [3.18, 3.13, 47.73], [1.63, 6.32, 47.73], [4.02, 5.36, 47.79], [0.8, 2.16, 47.79], [2.92, 1.26, 46.41], [1.89, 4.46, 46.41], [4.08, 3.36, 45.6], [0.74, 0.16, 45.6], [3.79, 1.48, 44.31], [1.03, 4.67, 44.31], [3.11, 5.67, 44.3], [1.7, 2.47, 44.3], [0.75, 0.18, 43.03], [4.07, 3.37, 43.03], [1.84, 4.47, 42.17], [2.97, 1.27, 42.17], [3.25, 3.17, 40.9], [1.56, 6.37, 40.9], [3.92, 5.37, 40.91], [0.89, 2.17, 40.9], [2.97, 1.27, 39.63], [1.84, 4.47, 39.63], [4.07, 3.37, 38.78], [0.75, 0.18, 38.78], [3.79, 1.47, 37.51], [1.03, 4.66, 37.51], [3.11, 5.67, 37.5], [1.7, 2.47, 37.51], [0.75, 0.18, 36.23], [4.07, 3.37, 36.23], [1.84, 4.47, 35.38], [2.97, 1.27, 35.38], [3.26, 3.18, 34.13], [1.56, 6.36, 34.12], [3.93, 5.38, 34.1], [0.89, 2.17, 34.09], [2.98, 1.28, 32.83], [1.87, 4.48, 32.8], [4.12, 3.41, 32.01], [0.74, 0.16, 31.93], [3.83, 1.53, 30.75], [1.02, 4.67, 30.65], [3.02, 5.71, 30.61], [1.79, 2.46, 30.68], [0.52, 0.23, 29.3], [4.17, 3.28, 29.48]], "relaxed_positions_A": [[2.22, 2.76, 7.88], [4.44, 1.56, 7.01], [0.0, 0.08, 9.45], [2.22, 4.74, 9.61], [2.22, 3.19, 11.78], [0.0, 1.71, 11.78], [0.0, 0.0, 14.0], [2.22, 4.68, 14.0], [2.22, 3.19, 16.22], [0.0, 1.71, 16.22], [0.0, 0.0, 18.44], [2.22, 4.68, 18.44], [2.22, 3.19, 20.66], [0.0, 1.71, 20.66], [0.0, 0.01, 22.9], [2.22, 4.69, 22.87], [2.21, 3.24, 25.11], [4.43, 1.76, 25.12], [0.02, 6.06, 26.94], [2.23, 4.49, 27.42], [1.96, 4.51, 48.98], [2.86, 1.31, 48.98], [3.18, 3.13, 47.72], [1.63, 6.32, 47.72], [4.02, 5.35, 47.78], [0.8, 2.16, 47.78], [2.92, 1.26, 46.41], [1.89, 4.45, 46.41], [4.08, 3.35, 45.59], [0.74, 0.16, 45.59], [3.79, 1.47, 44.3], [1.03, 4.66, 44.3], [3.11, 5.66, 44.29], [1.71, 2.47, 44.29], [0.75, 0.17, 43.02], [4.07, 3.37, 43.02], [1.84, 4.46, 42.17], [2.97, 1.27, 42.17], [3.25, 3.17, 40.9], [1.56, 6.36, 40.9], [3.93, 5.36, 40.9], [0.89, 2.17, 40.9], [2.97, 1.27, 39.62], [1.85, 4.46, 39.62], [4.07, 3.37, 38.77], [0.75, 0.18, 38.77], [3.79, 1.47, 37.5], [1.03, 4.66, 37.5], [3.11, 5.66, 37.5], [1.7, 2.47, 37.5], [0.75, 0.17, 36.23], [4.07, 3.37, 36.23], [1.84, 4.46, 35.37], [2.97, 1.27, 35.37], [3.25, 3.17, 34.11], [1.57, 6.35, 34.1], [3.94, 5.36, 34.11], [0.89, 2.16, 34.1], [2.98, 1.27, 32.84], [1.88, 4.47, 32.8], [4.13, 3.4, 32.02], [0.73, 0.15, 31.96], [3.84, 1.52, 30.76], [1.02, 4.67, 30.64], [3.02, 5.71, 30.64], [1.79, 2.45, 30.71], [0.54, 0.21, 29.35], [4.18, 3.27, 29.5]], "largest_force_eV_per_A": 0.006}, "notes_on_the_results": {"warnings": ["r²SCAN inverts InGaSb₂'s bands, at least with spin–orbit coupling, so its shifts are those of its p and s levels at Γ, which were told apart once beforehand. Its edges are less sure for that."]}, "run_times": ["structure search with the learned potential PET-MAD and D3 (68 atoms): 165 s on 16 vCPUs (Intel Xeon).", "r²SCAN+rVV10 potentials and edges of a bulk crystal in our DFT code, 2 runs (4 to 16 atoms): 4 to 5 s each on 16 vCPUs (AMD EPYC).", "HSE06 band edges of a bulk crystal in our DFT code, 2 runs (4 to 16 atoms): 6 to 9 s each on 16 vCPUs (AMD EPYC, Intel Xeon).", "r²SCAN+rVV10 relaxation of a slab in our DFT code, 5 runs (20 to 68 atoms): 43 to 308 s each on 16 vCPUs (AMD EPYC).", "r²SCAN+rVV10 single point of a slab in our DFT code, 5 runs (20 to 68 atoms): 17 to 88 s each on 16 vCPUs (AMD EPYC)."]}